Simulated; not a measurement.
{"material": "C2/m CuAl(11-2) on I4₁/amd HfSiO₄(101)", "family": "metals on semiconductors and insulators", "design": {"substrate": "HfSiO4", "film": "CuAl", "fit": 1}, "method": "One abrupt interface between two stoichiometric slabs in vacuum, at 0 K, with the film strained to the substrate. Indices are on the axes of each space group's standard setting. Each crystal was relaxed beforehand in r²SCAN+rVV10 in VASP. The learned potential PET-MAD ranked its faces and endings, and with D3 chose the arrangement, and but for magnetic metals and some other magnets set the film's thinning and inner displacements and each slab's far face, which DFT holds as they are. r²SCAN+rVV10 in our DFT code (PAW, 480 eV, dipole correction) relaxed up to 6 Å on each side of the interface, and the same atoms of each slab alone, for up to three pairs of endings. The values are those of the pair with the highest work of separation less the cost of its two cuts, which is the potential's less what the bare slabs gain in DFT. Band edges are those of the unstrained bulk crystals in HSE06, plus any spin–orbit shift from r²SCAN in VASP, lined up by the atoms' potentials in each slab's middle, and followed to the interface along any field there.", "check_against_measurements": {"summary": "The barriers were compared with published measurements on 249 pairs, whatever face was measured and with a pair's two barriers related by its measured gap, and were 0.45 eV off for electrons and 0.53 for holes (root mean square), with the largest misses on wide gaps. Their differences between two substrates under one metal beat predicting none, though for electrons only narrowly without the gaps of over 5 eV, but those between two metals on one substrate didn't: they were 0.44 eV off against 0.38, though 70% of those measured at 0.2 eV or more had the right sign. The works were compared with those of 62 pairs, mostly from liquid drops on ceramics or glass and then raised by 28% (the median by which the solid metals' calculated surface energies exceed their liquids' measured surface tensions), and were 0.76 J/m² too high on average, most of all on nitrides, SiC and diamond, and their differences were worse than predicting none (1.04 against 0.54 J/m²). The dipole is unchecked. Where two metals' barriers were calculated to differ by 0.65 eV or more, the measured difference was typically a third of that, so a ranking of metals is the calculation's, and may not hold in real contacts. The 25 electron barriers that were calculated at 0.6 eV or less, with 1.5 eV or more for holes, were 0.5 eV too low on average. About a fifth of the library was added after this comparison: most of its magnets, ordered alloys and semimetals, every crystal of over 24 atoms, and those with Pr, Nd or a noble gas. Eleven electron barriers with those metals, seven of them Cr's, were then 0.77 eV off, or 0.43 without Cr on BN, which was 2.2 eV too low. Three more were stopped unfinished.", "properties": {"electron barrier": {"bar": "missed, with an error in a change of substrate of 0.63 eV, against a bar of 0.40 and 1.31 for predicting no change", "least_change_taken_as_resolved": "0.65 eV"}, "hole barrier": {"bar": "missed, with an error in a change of substrate of 0.80 eV, against a bar of 0.40 and 1.71 for predicting no change", "least_change_taken_as_resolved": "0.8 eV"}}, "failed": {"a barrier's change between two metals on one substrate": "an error of 0.44 eV, against a bar of 0.40 and 0.38 for predicting no change", "work of separation": "an error in a change of 1.04 J/m², against a bar of 0.45 and 0.54 for predicting no change"}}, "known_limit": "Against measurements of liquid metals on crystals with a gap, this method's works of separation did worse than predicting no change. They are those of ideal, clean faces, and can be many times the measured ones, above all on diamond, SiC and nitrides.", "warnings": ["Nothing tests how far the two crystals would react in time, or whether this interface could be grown. Other faces, endings or oxygen contents can give very different values."], "caution": "Some of these results are doubtful; see the notes after them.", "substrate": {"formula": "HfSiO4", "space_group": "I4_1/amd", "lattice_lengths_A": [6.557, 6.557, 5.963], "face": "(101)", "cells_in_the_ending": 1, "outer_planes_before_relaxing": "Hf, O₃ at 0.4 Å, SiO at 1.1 Å, SiO at 2.2 Å", "on_the_relaxed_bare_face": "each element's outermost atom lies at a depth of 0.0 Å for O, 0.2 Å for Hf and 0.8 Å for Si", "hse06_gap_eV": 7.29, "r2scan_rvv10_gap_without_spin_orbit_coupling_eV": 6.06, "spin_orbit_coupling_included": true, "bare_ionisation_energy_eV": 7.26, "bare_electron_affinity_eV": -0.03}, "film": {"formula": "CuAl", "space_group": "C2/m", "lattice_lengths_A": [11.932, 4.062, 6.834], "face": "(11-2)", "cells_in_the_ending": 1, "outer_planes_before_relaxing": "Cu, CuAl at 0.6 Å, CuAl₂ at 1.1 Å, CuAl at 1.5 Å", "on_the_relaxed_bare_face": "each element's outermost atom lies at a depth of 0.0 Å for Al and 0.1 Å for Cu", "note": "The lattice lengths are the unstrained crystal's, and the bare levels the strained film's.", "bare_work_function_eV": 4.41}, "fit": "1 cell of CuAl(11-2) on 2 of HfSiO₄(101), with [1-10] along [010], in 58.1 Å² and 170 atoms; the film is strained by +4.1% and +3.8% in the plane and −2.9% along its normal", "values": {"electron_barrier_eV": 2.58, "hole_barrier_eV": 4.71, "work_of_separation_J_per_m2": 1.56, "shortest_distance_across_A": 1.8, "interface_dipole_eV": 1.86}, "standard_errors": {}, "definitions": {"electron_barrier_eV": "The substrate's conduction edge less the Fermi level.", "hole_barrier_eV": "The Fermi level less the substrate's valence edge.", "work_of_separation_J_per_m2": "The energy to part the interface into two relaxed slabs, with the film still strained.", "shortest_distance_across_A": "The shortest distance between an atom of the substrate and one of the film.", "interface_dipole_eV": "How far joining raises the film's levels against the substrate's, from where a common vacuum level puts them."}, "search": ["the learned potential PET-MAD, with D3's dispersion, relaxed 48 placings of 3 pairs of endings, and has a work of separation of 1.75 J/m² for this one", "HfSiO₄ ends, before relaxing and in one cell of its face, in Hf, O₃ at 0.4 Å, SiO at 1.1 Å, SiO at 2.2 Å", "CuAl ends, before relaxing and in one cell of its face, in Cu, CuAl at 0.6 Å, CuAl₂ at 1.1 Å, CuAl at 1.5 Å"], "other_endings": ["in the same DFT with CuAl ending in CuAl, CuAl₂ at 0.6 Å, CuAl at 0.9 Å, CuAl at 1.4 Å, which ranks 0.09 J/m² behind: electron barrier 2.60 eV, hole barrier 4.69 eV, dipole +1.86 eV and work of separation 1.46 J/m², with a bare work function of 4.44 eV for CuAl and Al–O nearest across (its joined cell's furthest atom, of Al, moved 1.97 Å; less sure, for a rearranged joined cell and the start of a reaction or of mixing)", "in the same DFT with CuAl ending in Cu, Cu at 0.6 Å, CuAl at 1.1 Å, CuAl₂ at 1.7 Å, which ranks 0.33 J/m² behind: electron barrier 3.30 eV, hole barrier 3.99 eV, dipole +1.10 eV and work of separation 1.44 J/m², with a bare work function of 4.36 eV for CuAl and Al–O nearest across (its joined cell's furthest atom, of Cu, moved 0.37 Å)"], "bonding": "shortest distance across 1.80 Å (Al–O, the film's atom first); contacts within 1.17 times their covalent radii and 0.7 Å of both atoms' shortest: Al–O 6.9 per nm² at 1.80–1.93 Å, Cu–O 1.7 per nm² at 2.09 Å, Cu–Hf 5.2 per nm² at 2.56–3.01 Å, Al–Hf 3.4 per nm² at 3.14–3.15 Å", "structure": {"cell_A": [[-3.9, 5.271, 0.0], [-7.125, -5.271, 0.0], [0.0, 0.0, 46.08]], "symbols": "Hf O O O O Si Si O O O O Hf Hf O O O O Si Si O O O O Hf Hf O O O O Si Si O O O O Hf Hf O O O O Si Si O O O O Hf Hf O O O O Si Si O O O O Hf Hf O O O O Si Si O O O O Hf Hf O O O O Si Si O O O O Hf Hf O O O O Si Si O O O O Hf Hf O O O O Si Si O O O O Hf Hf O O O O Si Si O O O O Hf Cu Al Al Cu Al Cu Al Al Cu Cu Cu Al Al Cu Al Cu Al Al Cu Cu Cu Al Al Cu Al Cu Al Al Cu Cu Cu Al Al Cu Al Cu Al Al Cu Cu Cu Al Al Cu Al Cu Al Al Cu Cu", "substrate_atoms": 120, "positions_from_the_learned_potential_A": [[-8.14, -1.94, 6.68], [-9.51, -0.5, 6.51], [-7.16, -3.67, 6.51], [-2.64, 2.13, 6.97], [-6.58, -0.79, 7.33], [-5.23, 0.2, 7.25], [-2.56, 2.19, 8.55], [-8.35, -2.1, 8.69], [-5.11, 0.3, 8.93], [-3.82, 2.77, 9.36], [-2.38, 0.81, 9.36], [-6.82, -0.97, 9.64], [-4.12, 1.03, 10.72], [-7.16, -2.73, 11.07], [-8.61, -0.78, 11.07], [-5.86, -0.26, 11.33], [-2.65, 2.11, 11.82], [-8.47, -2.19, 11.84], [-5.72, -0.15, 12.94], [-4.41, 0.81, 12.96], [-8.34, -2.09, 13.45], [-1.51, 0.39, 13.74], [-3.97, 3.71, 13.74], [-2.96, 1.89, 14.04], [-7.33, -1.35, 15.15], [-3.27, 0.15, 15.45], [-4.71, 2.1, 15.45], [-1.96, 2.63, 15.74], [-5.88, -0.27, 16.23], [-4.58, 0.69, 16.25], [-8.94, -2.54, 17.35], [-7.64, -1.57, 17.37], [-4.44, 0.8, 17.86], [-3.12, 3.28, 18.15], [-1.68, 1.33, 18.15], [-6.19, -0.5, 18.46], [-3.43, 1.54, 19.56], [-6.5, -2.24, 19.87], [-7.94, -0.29, 19.87], [-5.18, 0.24, 20.15], [-1.98, 2.61, 20.64], [-7.8, -1.69, 20.66], [-5.04, 0.35, 21.76], [-3.74, 1.31, 21.78], [-7.66, -1.59, 22.28], [-0.83, 0.88, 22.58], [-3.3, 4.21, 22.56], [-2.29, 2.39, 22.85], [-6.67, -0.86, 23.94], [-2.57, 0.65, 24.41], [-4.0, 2.64, 24.35], [-8.41, -2.12, 24.56], [-5.18, 0.29, 25.03], [-3.87, 1.25, 25.16], [-8.29, -2.11, 26.18], [-6.98, -1.12, 26.22], [-3.89, 1.36, 26.81], [-9.53, -1.4, 26.93], [-8.08, -3.56, 26.81], [-5.57, -0.01, 27.12], [-6.52, 3.33, 6.68], [-3.99, -0.5, 6.51], [-5.54, 1.6, 6.51], [-8.15, 2.13, 6.97], [-1.06, -0.79, 7.33], [-10.75, 0.2, 7.25], [-4.17, -3.08, 8.55], [-2.84, -2.1, 8.69], [-6.72, -4.97, 8.93], [-5.44, -2.5, 9.36], [-7.89, 0.81, 9.36], [-1.31, -0.97, 9.64], [-5.74, -4.24, 10.72], [-5.55, 2.54, 11.07], [-3.1, -0.78, 11.07], [-0.35, -0.26, 11.33], [-8.17, 2.11, 11.82], [-2.96, -2.19, 11.84], [-4.11, 5.12, 12.94], [-6.03, -4.46, 12.96], [-2.82, -2.09, 13.45], [-7.02, 0.39, 13.74], [-5.58, -1.56, 13.74], [-4.58, -3.38, 14.04], [-1.82, -1.35, 15.15], [-8.78, 0.15, 15.45], [-6.33, -3.17, 15.45], [-3.57, -2.64, 15.74], [-4.27, 5.0, 16.23], [-6.19, -4.58, 16.25], [-3.43, -2.54, 17.35], [-2.13, -1.57, 17.37], [-6.05, -4.47, 17.86], [-4.74, -1.99, 18.15], [-7.19, 1.33, 18.15], [-0.68, -0.5, 18.46], [-5.04, -3.73, 19.56], [-4.88, 3.03, 19.87], [-2.43, -0.29, 19.87], [-6.8, -5.03, 20.15], [-7.49, 2.61, 20.64], [-2.29, -1.69, 20.66], [-6.66, -4.92, 21.76], [-5.35, -3.96, 21.78], [-2.15, -1.59, 22.28], [-6.35, 0.89, 22.57], [-4.9, -1.05, 22.58], [-7.8, 2.38, 22.84], [-5.04, 4.42, 23.94], [-8.08, 0.66, 24.32], [-5.65, -2.68, 24.3], [-6.73, 3.11, 24.58], [-10.69, 0.18, 25.03], [-9.42, 1.18, 25.07], [-6.67, 3.2, 26.18], [-5.37, 4.12, 26.4], [-5.41, -3.97, 26.7], [-4.16, -1.55, 26.86], [-6.68, 1.78, 27.05], [-0.0, 0.0, 27.22], [-7.7, -3.54, 39.57], [-2.1, -0.14, 39.31], [-5.65, -2.37, 39.17], [-4.64, 0.49, 39.28], [-2.85, 2.47, 39.34], [-8.04, -1.11, 39.04], [-7.11, 1.29, 38.99], [-10.37, -0.11, 38.7], [-5.1, 2.87, 38.54], [-3.61, -1.6, 38.08], [-6.02, -0.6, 37.42], [-7.69, -2.73, 37.17], [-3.93, 0.87, 37.01], [-3.05, 3.36, 36.92], [-8.31, -0.01, 36.79], [-6.48, 1.85, 36.58], [-1.63, -0.97, 36.54], [-5.04, -2.51, 36.17], [-6.67, -4.73, 36.1], [-2.0, 1.38, 35.53], [-4.41, 2.27, 34.98], [-6.04, 0.08, 34.95], [-9.44, -1.52, 34.58], [-8.55, 0.95, 34.49], [-6.68, 2.86, 34.34], [-0.92, -0.5, 34.19], [-7.15, -3.3, 34.09], [-3.42, 0.38, 33.73], [-5.04, -1.81, 33.68], [-7.51, -0.95, 33.13], [-9.91, -0.09, 32.54], [-4.43, 2.99, 32.51], [-7.8, 1.4, 32.12], [-3.02, -1.41, 32.06], [-1.15, 0.44, 31.87], [-6.48, -2.87, 31.75], [-5.54, -0.29, 31.82], [-8.93, -2.05, 31.33], [-3.43, 1.15, 31.27], [-5.82, 2.1, 30.53], [-4.41, -2.41, 30.22], [-9.71, 0.74, 30.02], [-2.53, -0.73, 29.66], [-1.17, 1.43, 29.63], [-6.71, -1.69, 29.55], [-4.88, -0.03, 29.59], [-3.57, 1.8, 28.63], [-4.42, -3.1, 27.92], [-9.07, -1.47, 28.94], [-4.11, 3.97, 30.01]], "relaxed_positions_A": [[-8.14, -1.94, 6.68], [-9.51, -0.5, 6.51], [-7.16, -3.67, 6.51], [-2.64, 2.13, 6.97], [-6.58, -0.79, 7.33], [-5.23, 0.2, 7.25], [-2.56, 2.19, 8.55], [-8.35, -2.1, 8.69], [-5.11, 0.3, 8.93], [-3.82, 2.77, 9.36], [-2.38, 0.81, 9.36], [-6.82, -0.97, 9.64], [-4.12, 1.03, 10.72], [-7.16, -2.73, 11.07], [-8.61, -0.78, 11.07], [-5.86, -0.26, 11.33], [-2.65, 2.11, 11.82], [-8.47, -2.19, 11.84], [-5.72, -0.15, 12.94], [-4.41, 0.81, 12.96], [-8.34, -2.09, 13.45], [-1.51, 0.39, 13.74], [-3.97, 3.71, 13.74], [-2.96, 1.89, 14.04], [-7.33, -1.35, 15.15], [-3.27, 0.15, 15.45], [-4.71, 2.1, 15.45], [-1.96, 2.63, 15.74], [-5.88, -0.27, 16.23], [-4.58, 0.69, 16.25], [-8.94, -2.54, 17.35], [-7.64, -1.57, 17.37], [-4.44, 0.8, 17.86], [-3.12, 3.28, 18.15], [-1.68, 1.33, 18.15], [-6.19, -0.5, 18.46], [-3.43, 1.54, 19.56], [-6.5, -2.24, 19.87], [-7.94, -0.29, 19.87], [-5.18, 0.24, 20.15], [-1.98, 2.61, 20.64], [-7.8, -1.69, 20.66], [-5.04, 0.35, 21.76], [-3.74, 1.31, 21.78], [-7.66, -1.59, 22.27], [-0.84, 0.89, 22.56], [-3.3, 4.2, 22.54], [-2.28, 2.39, 22.88], [-6.66, -0.85, 23.96], [-2.57, 0.66, 24.38], [-4.0, 2.63, 24.32], [-8.42, -2.09, 24.54], [-5.17, 0.28, 25.01], [-3.87, 1.24, 25.15], [-8.29, -2.1, 26.18], [-6.97, -1.11, 26.18], [-3.88, 1.37, 26.8], [-9.53, -1.38, 26.92], [-8.07, -3.56, 26.74], [-5.55, -0.01, 27.14], [-6.52, 3.33, 6.68], [-3.99, -0.5, 6.51], [-5.54, 1.6, 6.51], [-8.15, 2.13, 6.97], [-1.06, -0.79, 7.33], [-10.75, 0.2, 7.25], [-4.17, -3.08, 8.55], [-2.84, -2.1, 8.69], [-6.72, -4.97, 8.93], [-5.44, -2.5, 9.36], [-7.89, 0.81, 9.36], [-1.31, -0.97, 9.64], [-5.74, -4.24, 10.72], [-5.55, 2.54, 11.07], [-3.1, -0.78, 11.07], [-0.35, -0.26, 11.33], [-8.17, 2.11, 11.82], [-2.96, -2.19, 11.84], [-4.11, 5.12, 12.94], [-6.03, -4.46, 12.96], [-2.82, -2.09, 13.45], [-7.02, 0.39, 13.74], [-5.58, -1.56, 13.74], [-4.58, -3.38, 14.04], [-1.82, -1.35, 15.15], [-8.78, 0.15, 15.45], [-6.33, -3.17, 15.45], [-3.57, -2.64, 15.74], [-4.27, 5.0, 16.23], [-6.19, -4.58, 16.25], [-3.43, -2.54, 17.35], [-2.13, -1.57, 17.37], [-6.05, -4.47, 17.86], [-4.74, -1.99, 18.15], [-7.19, 1.33, 18.15], [-0.68, -0.5, 18.46], [-5.04, -3.73, 19.56], [-4.88, 3.03, 19.87], [-2.43, -0.29, 19.87], [-6.8, -5.03, 20.15], [-7.49, 2.61, 20.64], [-2.29, -1.69, 20.66], [-6.66, -4.92, 21.76], [-5.35, -3.96, 21.78], [-2.15, -1.58, 22.28], [-6.35, 0.89, 22.55], [-4.9, -1.06, 22.56], [-7.8, 2.39, 22.87], [-5.03, 4.43, 23.97], [-8.08, 0.68, 24.31], [-5.65, -2.68, 24.29], [-6.73, 3.11, 24.57], [-10.67, 0.17, 24.99], [-9.42, 1.18, 25.08], [-6.66, 3.2, 26.18], [-5.35, 4.14, 26.33], [-5.4, -3.97, 26.7], [-4.15, -1.55, 26.86], [-6.66, 1.78, 27.01], [-0.01, 0.02, 27.28], [-7.71, -3.49, 39.63], [-2.1, -0.1, 39.37], [-5.66, -2.33, 39.23], [-4.64, 0.53, 39.34], [-2.85, 2.51, 39.4], [-8.05, -1.07, 39.1], [-7.12, 1.34, 39.05], [-10.37, -0.07, 38.76], [-5.1, 2.91, 38.6], [-3.62, -1.55, 38.14], [-6.02, -0.56, 37.48], [-7.69, -2.69, 37.23], [-3.94, 0.91, 37.07], [-3.05, 3.4, 36.98], [-8.31, 0.03, 36.85], [-6.48, 1.9, 36.64], [-1.63, -0.92, 36.6], [-5.04, -2.47, 36.23], [-6.67, -4.69, 36.16], [-2.0, 1.42, 35.59], [-4.42, 2.31, 35.04], [-6.04, 0.12, 35.01], [-9.45, -1.48, 34.64], [-8.55, 1.0, 34.55], [-6.68, 2.9, 34.4], [-0.92, -0.46, 34.25], [-7.15, -3.26, 34.15], [-3.42, 0.42, 33.79], [-5.04, -1.77, 33.74], [-7.51, -0.92, 33.17], [-9.89, -0.06, 32.59], [-4.41, 3.03, 32.55], [-7.79, 1.42, 32.15], [-3.02, -1.38, 32.09], [-1.13, 0.46, 31.89], [-6.45, -2.84, 31.8], [-5.55, -0.29, 31.83], [-8.95, -2.04, 31.35], [-3.42, 1.16, 31.34], [-5.8, 2.1, 30.56], [-4.4, -2.41, 30.21], [-9.69, 0.75, 30.03], [-2.52, -0.71, 29.67], [-1.17, 1.46, 29.62], [-6.7, -1.71, 29.53], [-4.86, -0.0, 29.6], [-3.57, 1.81, 28.64], [-4.39, -3.12, 27.94], [-9.05, -1.45, 28.95], [-4.11, 3.99, 29.98]], "largest_force_eV_per_A": 0.018}, "notes_on_the_results": {"warnings": ["The joined cell has rearranged, moving an atom of Cu in CuAl by 1.9 Å, and another search could end elsewhere.", "The crystals have begun to react or mix, and the values include that. These atoms have lost at least half of their shortest bonds to their own crystal, and are bonded to the other: 1 Al of CuAl (from Cu to O).", "Alone, the slab of CuAl has rearranged, moving an atom of Cu by 2.1 Å, much as in the joined cell. Its bare levels are that slab's, and the work is measured against it."]}, "run_times": ["structure search with the learned potential PET-MAD and D3 (170 atoms): 652 s on 16 vCPUs (AMD EPYC).", "r²SCAN+rVV10 potentials and edges of a bulk crystal in our DFT code (12 atoms): 7 s on 16 vCPUs (AMD EPYC).", "HSE06 band edges of a bulk crystal in our DFT code (12 atoms): 29 s on 16 vCPUs (Intel Xeon).", "r²SCAN+rVV10 relaxation of a slab in our DFT code, 7 runs (50 to 170 atoms): 63 to 1,501 s each on 16 vCPUs (AMD EPYC).", "r²SCAN+rVV10 single point of a slab in our DFT code, 7 runs (50 to 170 atoms): 43 to 931 s each on 16 vCPUs (AMD EPYC, Intel Xeon)."]}